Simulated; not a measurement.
{"series": "Single impacts of Cl on bare TiN(100), along the normal, aimed at a point 0.1 Å from the highest Ti atom", "what_changes": "the impact's energy", "about": "These values are gathered from the members' own records, and the series may have further members that aren't given here. A pair of members is compared in the methods that have both. The methods disagree on it if two put it in opposite orders, each by more than any stated margin, and it's otherwise too close to tell if one is within that margin. Signs are counted likewise. A percentage is null where the mean size is within the margin. Agreement between methods doesn't show that they're right.", "quantities": [{"quantity": "the share of its energy that the projectile takes away, in %", "methods_and_checks": ["Each value is from one trajectory of a neutral atom into a slab at rest, by Born–Oppenheimer dynamics in VASP in the functional that is named. It hasn't been checked against measurements. The periodic cells are small, which can change what leaves and the damage. Such cells were tested against much larger ones with Ar, on a learned potential. Where either cell lost an atom off its top, both lost as many in about 70%. The counts of broken bonds differed by 28% of their mean. Bonds are judged by distance."], "members": [{"member": "5 eV", "note": "In r²SCAN: The Cl stays, and once relaxed lies 2.4 Å above the host's top, bonded to 1 Ti (2.38 Å). Nothing leaves within 379 fs. Once relaxed, the slab's remaining atoms are within 0.3 Å of their places, and no bond between them is broken or new. Its own record lists a doubt.", "r²SCAN": 0.0}, {"member": "25 eV", "note": "In r²SCAN: The Cl is reflected, and keeps 1.56 eV (6.2% of its energy). Nothing else leaves within 228 fs. No bond is left broken or new.", "r²SCAN": 6.2}]}, {"quantity": "the projectile's greatest depth beneath the host's highest atom, in Å", "methods_and_checks": ["Each value is from one trajectory of a neutral atom into a slab at rest, by Born–Oppenheimer dynamics in VASP in the functional that is named. It hasn't been checked against measurements."], "members": [{"member": "5 eV", "note": "Its own record lists a doubt.", "r²SCAN": -1.52}, {"member": "25 eV", "r²SCAN": -1.13}]}, {"quantity": "the greatest kinetic energy of any of the slab's atoms, in eV", "methods_and_checks": ["Each value is from one trajectory of a neutral atom into a slab at rest, by Born–Oppenheimer dynamics in VASP in the functional that is named. It hasn't been checked against measurements."], "members": [{"member": "5 eV", "note": "Its own record lists a doubt.", "r²SCAN": 4.6}, {"member": "25 eV", "r²SCAN": 17.34}]}, {"quantity": "the potential energy at the step with the greatest force on the projectile, in eV", "methods_and_checks": ["Single points in VASP on structures from one r²SCAN trajectory for each member, counted from the slab at rest and the projectile far away. All the methods share those structures, and what an impact leaves is partly chance, so their agreement doesn't make a jump between members a trend. No such energy has been checked against a measurement."], "members": [{"member": "5 eV", "note": "Its own record lists a doubt.", "r²SCAN": 3.19, "r²SCAN+rVV10": 3.01, "PBEsol": 2.79, "RPBE": 3.94}, {"member": "25 eV", "r²SCAN": 16.46, "r²SCAN+rVV10": 16.26, "PBEsol": 15.6, "RPBE": 17.13}], "agreement": {"margin": 0.2, "all methods": {"on_each_member's_sign": {"agree": 2, "disagree": 0}, "on_each_pair's_order": {"agree": 1, "disagree": 0}}, "r²SCAN+rVV10 against r²SCAN": {"on_each_member's_sign": {"agree": 2, "disagree": 0}, "on_each_pair's_order": {"agree": 1, "disagree": 0}, "mean_difference": -0.19, "mean_absolute_difference_as_percent_of_the_mean_size": 1.9, "mean_absolute_difference_in_changes_between_members_as_percent_of_their_mean_size": 0.2}, "PBEsol against r²SCAN": {"on_each_member's_sign": {"agree": 2, "disagree": 0}, "on_each_pair's_order": {"agree": 1, "disagree": 0}, "mean_difference": -0.63, "mean_absolute_difference_as_percent_of_the_mean_size": 6.4, "mean_absolute_difference_in_changes_between_members_as_percent_of_their_mean_size": 3.5}, "RPBE against r²SCAN": {"on_each_member's_sign": {"agree": 2, "disagree": 0}, "on_each_pair's_order": {"agree": 1, "disagree": 0}, "mean_difference": 0.71, "mean_absolute_difference_as_percent_of_the_mean_size": 7.2, "mean_absolute_difference_in_changes_between_members_as_percent_of_their_mean_size": 0.6}}}]}